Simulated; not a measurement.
{"material": "Fm-3m ScN(100) on F-43m GaSb(100)", "family": "junctions of semiconductors and insulators", "design": {"substrate": "GaSb", "film": "ScN", "fit": 1}, "method": "One abrupt interface between two stoichiometric slabs in vacuum, at 0 K, with the film strained to the substrate. Indices are on the axes of each space group's standard setting. Each crystal was relaxed beforehand in r²SCAN+rVV10 in VASP. The learned potential PET-MAD ranked its faces and endings, and with D3 chose the arrangement, and but for magnetic metals and some other magnets set the film's thinning and inner displacements and each slab's far face, which DFT holds as they are. r²SCAN+rVV10 in our DFT code (PAW, 480 eV, dipole correction) relaxed up to 6 Å on each side of the interface, and the same atoms of each slab alone, for up to three pairs of endings. The values are those of the pair with the highest work of separation less the cost of its two cuts, which is the potential's less what the bare slabs gain in DFT. Band edges are those of the unstrained bulk crystals in HSE06, plus any spin–orbit shift from r²SCAN in VASP, lined up by the atoms' potentials in each slab's middle, and followed to the interface along any field there.", "check_against_measurements": {"summary": "The valence offsets were compared with published measurements on 103 pairs, whatever face was measured, and the conduction offsets on 40, many of them derived from measured gaps. They were 0.91 and 0.93 eV off (root mean square). Half of the valence offsets were within 0.38 eV, but 19 missed by over 1 eV, and the worst by 3.9 eV. Sorted afterwards, those with a face that is said to be made neutral by a partly filled plane, or with a warning of a field, did no better than predicting no change, and those with a gap of over 6 eV were about 1.2 eV off. The work and the dipole are unchecked. About a fifth of the library was added after this comparison: most of its magnets, ordered alloys and semimetals, every crystal of over 24 atoms, and those with Pr, Nd or a noble gas.", "properties": {"valence offset": {"bar": "missed, with a mean error in a change of 0.92 eV, against a bar of 0.35 and 1.76 for predicting no change", "least_change_taken_as_resolved": "0.95 eV"}, "conduction offset": {"bar": "missed, with a mean error in a change of 0.70 eV, against a bar of 0.35 and 1.42 for predicting no change", "least_change_taken_as_resolved": "0.95 eV"}}}, "known_limit": "Our DFT code often warns that a k-mesh, which is shifted off Γ, lacks the crystal's symmetry. For 107 bulk crystals with that warning, the HSE06 gaps were within 0.1 eV of VASP's. Its effect on the slabs is untested.", "warnings": ["Nothing tests how far the two crystals would react in time, or whether this interface could be grown. Other faces, endings or oxygen contents can give very different values."], "caution": "Some of these results are doubtful; see the notes after them.", "substrate": {"formula": "GaSb", "space_group": "F-43m", "lattice_lengths_A": [6.11, 6.11, 6.11], "face": "(100)", "cells_in_the_ending": 2, "outer_planes_before_relaxing": "Ga, Sb₂ at 1.5 Å", "on_the_relaxed_bare_face": "each element's outermost atom lies at a depth of 0.0 Å for Ga and 0.1 Å for Sb", "hse06_gap_eV": 0.61, "r2scan_rvv10_gap_without_spin_orbit_coupling_eV": 0.49, "spin_orbit_coupling_included": true, "bare_ionisation_energy_eV": 4.34, "bare_electron_affinity_eV": 3.72}, "film": {"formula": "ScN", "space_group": "Fm-3m", "lattice_lengths_A": [4.503, 4.503, 4.503], "face": "(100)", "cells_in_the_ending": 1, "outer_planes_before_relaxing": "ScN, ScN at 2.3 Å", "on_the_relaxed_bare_face": "each element's outermost atom lies at a depth of 0.0 Å for Sc and 0.0 Å for N", "note": "The lattice lengths are the unstrained crystal's, and the bare levels the strained film's.", "hse06_gap_eV": 0.92, "r2scan_rvv10_gap_without_spin_orbit_coupling_eV": 0.32, "spin_orbit_coupling_included": false, "bare_ionisation_energy_eV": 3.73, "bare_electron_affinity_eV": 2.81}, "fit": "4 cells of ScN(100) on 2 of GaSb(100), with [01-1] along [001], in 37.3 Å² and 112 atoms; the film is strained by −4.1% and −4.1% in the plane and +2.1% along its normal", "values": {"valence_offset_eV": -0.72, "conduction_offset_eV": -0.41, "work_of_separation_J_per_m2": 0.96, "shortest_distance_across_A": 1.97, "interface_dipole_eV": -1.32, "alignment": "staggered (type II), with the lower conduction edge in ScN and the higher valence edge in GaSb"}, "standard_errors": {}, "definitions": {"valence_offset_eV": "The film's valence edge less the substrate's.", "conduction_offset_eV": "The film's conduction edge less the substrate's.", "work_of_separation_J_per_m2": "The energy to part the interface into two relaxed slabs, with the film still strained.", "shortest_distance_across_A": "The shortest distance between an atom of the substrate and one of the film.", "interface_dipole_eV": "How far joining raises the film's levels against the substrate's, from where a common vacuum level puts them."}, "search": ["the learned potential PET-MAD, with D3's dispersion, relaxed 32 placings of 2 pairs of endings, and has a work of separation of 1.16 J/m² for this one", "GaSb(100) is made neutral by a partly filled outer plane, and ends, before relaxing and in 2 cells of its face, in Ga, Sb₂ at 1.5 Å", "ScN ends, before relaxing and in one cell of its face, in ScN, ScN at 2.3 Å"], "other_endings": ["in the same DFT with GaSb ending in Sb, Ga₂ at 1.5 Å, which ranks 0.51 J/m² behind: valence offset −0.43 eV, conduction offset −0.13 eV, dipole −1.64 eV and work of separation 0.69 J/m², with a bare ionisation energy of 4.94 eV for GaSb and N–Sb nearest across (its joined cell's furthest atom, of Sb, moved 0.78 Å; less sure, for a field in a slab, next to no gap in the joined cell and states deep in a bare slab's gap)"], "bonding": "shortest distance across 1.97 Å (N–Ga, the film's atom first); contacts within 1.17 times their covalent radii and 0.7 Å of both atoms' shortest: N–Ga 2.7 per nm² at 1.97 Å, Sc–Sb 5.4 per nm² at 3.09–3.10 Å", "structure": {"cell_A": [[4.32, 4.32, 0.0], [-4.32, 4.32, 0.0], [0.0, 0.0, 60.48]], "symbols": "Ga Sb Sb Ga Ga Sb Sb Ga Ga Sb Sb Ga Ga Sb Sb Ga Ga Sb Sb Ga Ga Sb Sb Ga Ga Sb Sb Ga Ga Sb Sb Ga Sc N Sc N Sc N Sc N Sc N Sc N Sc N Sc N Sc N Sc N Sc N Sc N Sc N Sc N Sc N Sc N Sc N Sc N Sc N Sc N Sc N Sc N Sc N Sc N Sc N Sc N Sc N Sc N Sc N Sc N Sc N Sc N Sc N Sc N Sc N Sc N Sc N Sc N Sc N Sc N", "substrate_atoms": 32, "positions_from_the_learned_potential_A": [[-4.31, 4.32, 7.62], [1.84, 4.32, 7.74], [-1.82, 4.32, 7.74], [2.16, 2.16, 9.35], [2.16, 6.48, 9.35], [0.0, 2.15, 10.92], [-0.0, 6.49, 10.92], [-0.0, 0.0, 12.44], [-0.0, 4.32, 12.44], [2.16, 4.32, 13.97], [-2.16, 4.32, 13.97], [2.16, 2.16, 15.49], [2.16, 6.48, 15.49], [-0.0, 2.16, 17.02], [-0.0, 6.48, 17.02], [0.0, 0.0, 18.55], [0.0, 4.32, 18.55], [2.16, 4.32, 20.08], [-2.16, 4.32, 20.08], [2.16, 2.16, 21.6], [-2.16, 2.16, 21.6], [0.0, 2.16, 23.13], [-0.0, 6.48, 23.13], [0.0, 0.0, 24.66], [0.0, 4.32, 24.66], [2.14, 4.32, 26.17], [-2.14, 4.32, 26.18], [2.16, 2.16, 27.72], [2.16, 6.48, 27.72], [-0.0, 1.86, 29.27], [-0.0, 6.79, 29.27], [-0.0, 4.32, 30.16], [4.31, 4.32, 52.84], [2.15, 4.33, 52.86], [2.15, 4.33, 50.61], [4.31, 4.33, 50.62], [4.31, 4.33, 48.35], [2.15, 4.33, 48.35], [2.15, 4.33, 46.05], [4.31, 4.33, 46.05], [4.31, 4.33, 43.76], [2.15, 4.33, 43.76], [2.15, 4.33, 41.46], [4.31, 4.33, 41.46], [4.31, 4.33, 39.16], [2.15, 4.33, 39.16], [2.15, 4.33, 36.91], [4.31, 4.33, 36.9], [4.31, 4.33, 34.65], [2.14, 4.33, 34.61], [2.2, 4.32, 32.42], [4.31, 4.33, 32.48], [2.15, 2.16, 52.84], [-0.01, 2.17, 52.86], [-0.01, 2.17, 50.61], [2.15, 2.17, 50.62], [2.15, 2.17, 48.35], [-0.01, 2.17, 48.35], [-0.01, 2.17, 46.05], [2.15, 2.17, 46.05], [2.15, 2.17, 43.76], [-0.01, 2.17, 43.76], [-0.01, 2.17, 41.46], [2.15, 2.17, 41.46], [2.15, 2.17, 39.16], [-0.01, 2.17, 39.16], [-0.01, 2.16, 36.9], [2.15, 2.17, 36.91], [2.15, 2.16, 34.63], [-0.01, 2.18, 34.63], [-0.01, 2.13, 32.33], [2.15, 2.17, 32.44], [2.15, 6.48, 52.84], [-0.01, 6.49, 52.86], [-0.01, 6.49, 50.61], [2.15, 6.49, 50.62], [2.15, 6.49, 48.35], [-0.01, 6.49, 48.35], [-0.01, 6.49, 46.05], [2.15, 6.49, 46.05], [2.15, 6.49, 43.76], [-0.01, 6.49, 43.76], [-0.01, 6.49, 41.46], [2.15, 6.49, 41.46], [2.15, 6.49, 39.16], [-0.01, 6.49, 39.16], [-0.01, 6.49, 36.9], [2.15, 6.49, 36.91], [2.15, 6.48, 34.63], [-0.01, 6.47, 34.63], [-0.01, 6.52, 32.33], [2.15, 6.49, 32.44], [-0.01, 4.32, 52.84], [-2.17, 4.33, 52.86], [-2.17, 4.33, 50.61], [-0.01, 4.33, 50.62], [-0.01, 4.33, 48.35], [-2.17, 4.33, 48.35], [-2.17, 4.33, 46.05], [-0.01, 4.33, 46.05], [-0.01, 4.33, 43.76], [-2.17, 4.33, 43.76], [-2.17, 4.33, 41.46], [-0.01, 4.33, 41.46], [-0.01, 4.33, 39.16], [-2.17, 4.33, 39.16], [-2.17, 4.33, 36.91], [-0.01, 4.33, 36.88], [-0.01, 4.33, 34.69], [-2.15, 4.33, 34.61], [-2.22, 4.32, 32.42], [-0.01, 4.32, 32.12]], "relaxed_positions_A": [[-4.31, 4.32, 7.62], [1.84, 4.32, 7.74], [-1.82, 4.32, 7.74], [2.16, 2.16, 9.35], [2.16, 6.48, 9.35], [0.0, 2.15, 10.92], [-0.0, 6.49, 10.92], [0.0, 0.0, 12.44], [0.0, 4.32, 12.44], [2.16, 4.32, 13.97], [-2.16, 4.32, 13.97], [2.16, 2.16, 15.49], [2.16, 6.48, 15.49], [0.0, 2.16, 17.02], [0.0, 6.48, 17.02], [0.0, 0.0, 18.55], [0.0, 4.32, 18.55], [2.16, 4.32, 20.08], [-2.16, 4.32, 20.08], [2.16, 2.16, 21.6], [-2.16, 2.16, 21.6], [0.0, 2.16, 23.13], [0.0, 6.48, 23.13], [0.0, 0.0, 24.66], [0.0, 4.32, 24.66], [2.15, 4.32, 26.17], [-2.15, 4.32, 26.17], [2.16, 2.16, 27.69], [2.16, 6.48, 27.69], [-0.0, 1.88, 29.24], [-0.0, 6.76, 29.24], [-0.0, 4.32, 30.16], [4.31, 4.32, 52.93], [2.15, 4.32, 52.95], [2.15, 4.32, 50.7], [4.31, 4.33, 50.72], [4.31, 4.32, 48.45], [2.15, 4.32, 48.45], [2.15, 4.32, 46.15], [4.31, 4.32, 46.15], [4.31, 4.32, 43.85], [2.15, 4.32, 43.85], [2.15, 4.32, 41.55], [4.31, 4.32, 41.55], [4.31, 4.32, 39.26], [2.15, 4.32, 39.26], [2.16, 4.32, 36.98], [4.31, 4.32, 36.96], [4.31, 4.32, 34.68], [2.14, 4.32, 34.63], [2.2, 4.32, 32.44], [4.31, 4.32, 32.5], [2.15, 2.16, 52.93], [-0.01, 2.16, 52.95], [-0.01, 2.16, 50.7], [2.15, 2.17, 50.72], [2.15, 2.16, 48.45], [-0.01, 2.16, 48.45], [-0.01, 2.16, 46.15], [2.15, 2.16, 46.15], [2.15, 2.16, 43.85], [-0.01, 2.16, 43.85], [-0.01, 2.16, 41.55], [2.15, 2.16, 41.55], [2.15, 2.16, 39.26], [-0.01, 2.16, 39.26], [-0.01, 2.16, 36.96], [2.15, 2.16, 36.98], [2.15, 2.16, 34.65], [-0.01, 2.18, 34.68], [-0.01, 2.13, 32.33], [2.15, 2.16, 32.47], [2.15, 6.48, 52.93], [-0.01, 6.48, 52.95], [-0.01, 6.48, 50.7], [2.15, 6.49, 50.72], [2.15, 6.48, 48.45], [-0.01, 6.48, 48.45], [-0.01, 6.48, 46.15], [2.15, 6.48, 46.15], [2.15, 6.48, 43.85], [-0.01, 6.48, 43.85], [-0.01, 6.48, 41.55], [2.15, 6.48, 41.55], [2.15, 6.48, 39.26], [-0.01, 6.48, 39.26], [-0.01, 6.49, 36.96], [2.15, 6.48, 36.98], [2.15, 6.48, 34.65], [-0.01, 6.47, 34.68], [-0.01, 6.52, 32.33], [2.15, 6.48, 32.47], [-0.01, 4.32, 52.93], [-2.17, 4.32, 52.95], [-2.17, 4.32, 50.7], [-0.01, 4.33, 50.72], [-0.01, 4.32, 48.45], [-2.17, 4.32, 48.45], [-2.17, 4.32, 46.15], [-0.01, 4.32, 46.15], [-0.01, 4.32, 43.85], [-2.17, 4.32, 43.85], [-2.17, 4.32, 41.55], [-0.01, 4.32, 41.55], [-0.01, 4.32, 39.26], [-2.17, 4.32, 39.26], [-2.17, 4.32, 36.98], [-0.01, 4.32, 36.94], [-0.01, 4.32, 34.73], [-2.15, 4.32, 34.63], [-2.22, 4.32, 32.43], [-0.01, 4.32, 32.12]], "largest_force_eV_per_A": 0.011}, "notes_on_the_results": {"warnings": ["GaSb's bare levels, and so the dipole, are those of its partly filled plane, and may be far from a real surface's. So may the line-up, where the crystals hardly bond.", "In the slab of ScN, the elements' potentials have shifted from the bulk's by amounts that differ by 0.42 eV, and their mean places its edges.", "Alone, the slab of GaSb has rearranged, moving an atom of Ga by 1.3 Å. Its bare levels are that slab's, and the work is measured against it."]}, "run_times": ["structure search with the learned potential PET-MAD and D3 (112 atoms): 151 s on 16 vCPUs (AMD EPYC).", "r²SCAN+rVV10 potentials and edges of a bulk crystal in our DFT code, 2 runs (2 atoms): 3 to 4 s each on 16 vCPUs (AMD EPYC).", "HSE06 band edges of a bulk crystal in our DFT code, 2 runs (2 atoms): 4 to 8 s each on 16 vCPUs (AMD EPYC).", "r²SCAN+rVV10 relaxation of a slab in our DFT code, 5 runs (32 to 112 atoms): 42 to 2,127 s each on 16 vCPUs (AMD EPYC, Intel Xeon).", "r²SCAN+rVV10 single point of a slab in our DFT code, 5 runs (32 to 112 atoms): 18 to 226 s each on 16 vCPUs (AMD EPYC, Intel Xeon)."]}